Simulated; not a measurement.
{"film": "amorphous In–Ga–Zn oxide (In:Ga:Zn = 2:2:1)", "defect": "an added N₂ molecule", "series": "N₂ molecules in amorphous In–Ga–Zn oxide (In:Ga:Zn = 2:2:1), from site to site", "method": "Plane-wave PAW DFT in our DFT code, at the one k-point (¼, ¼, ¼) and at the film's own fixed lattice. r²SCAN found the structures, with the middle of a smooth cutoff at 330 eV in the searches and then at 540 eV. HSE06, DD-PBE0 and HISS are single points at those structures, at 510 eV. DD-PBE0 has 1/ε∞ = 0.278 of exact exchange, by the film's calculated ε∞, and HISS is a double range-separated hybrid. An even number of electrons was relaxed without spin, and then tested for a lower magnetic state in r²SCAN, but not in the hybrids. \"HSE06, relaxed\" is no single point, but has each structure converged again in HSE06. At each charge DFT relaxed starting structures about the site. Where a first round of those gave a form of the wanted sort, with an even number of electrons, a learned potential proposed more. The lowest form of that sort was taken, which needn't be the lowest in the cell. Where hops were searched, it then settled, step by step, into any lower minimum that it reaches with its charge kept, either over less than 0.2 eV or, if that minimum is no hop away, by a way no higher than its lowest hop. The film wasn't annealed about it. Only whole, neutral N₂ was searched. The first starts lay within about 3.5 Å of the chosen O, and were followed wherever they relaxed to. No dispersion correction was added, which would lower a molecule's energy in the film. Its turning and rattling are treated as harmonic vibrations, which is crude in a wide void. A hop moves the defect by over 1.5 Å, or changes which anions are bonded to each other. It keeps its charge all the way, and in r²SCAN has a barrier back of at least 0.15 eV. Ways on which the charge leaves for a band weren't aimed at, and don't count. A hop may only cross the void that it's in, and leaving that can take several times as much, so the lowest doesn't show how mobile it is. It starts beside its cell's widest void, so the barriers to leaving that are probably higher than those between narrower places. A hop's barrier is r²SCAN's highest saddle over the start, with no zero-point energy or correction for images. Where it has several, those within 0.1 eV of that one were tested too, and some lower ones, as where its prefactor is large. Its rate adds the waiting time over any of them that lengthens the wait by a quarter or more in some method. An untested one may still be the slowest. A rate is along that one way, and counts no time in any minimum but the start. A hop's end may fall further. A single hop may be undone, so these aren't the activation energies of diffusion. Climbing-image nudged elastic bands (NEBs) ran towards the likeliest neighbouring minima. A saddle was sought at each hump, and any that converged was relaxed down both sides, until saddles, or NEBs with no hump, joined the two ends, or a few rounds had run. The lowest hops found are given, with each sort of end in turn. Rates are from harmonic transition-state theory with quantum modes and no thermal expansion, times Skodje and Truhlar's tunnelling factor for a parabolic barrier. A prefactor is one saddle's rate divided by exp(−barrier/kT), so it includes the zero-point energy, which the barrier leaves out. Every method's rate has r²SCAN's prefactor, in which any other mode within 15 cm⁻¹ of zero counts as 15. The modes are the whole cell's, at the lower cutoff. Structures and charges are r²SCAN's. A way that was still unjoined after a few rounds of NEBs was dropped, unless those put it under every joined hop, in which case more were run. In, Ga and Zn count as bonded to O, F or N within 2.65, 2.35 and 2.5 Å, and to Cl within 0.35 more. Two anions are bonded within 2.1 Å, or 2.3 with Cl. A metal's count of O leaves out an added O₂. Its bond to O is broken or made if it passes that length by 0.15 Å on both sides.", "film's_making": "The film is modelled by 8 cubic, periodic and stoichiometric cells of 168 atoms, with no surface and no hydrogen of their own. A learned potential cooled each from a melt, at 10 K/ps from 1,900 to 700 K, at no pressure. r²SCAN relaxed the cells to zero pressure, though a cube keeps a shear stress of about 1 GPa, and aged them: it put a vacancy (neutral, and +2) or a proton at each O, or a hydride beside each metal atom, relaxed, undid that and relaxed again, and kept any form that was over 0.04 eV lower with no O–O or metal–metal bond. A wider search can still find lower ones. A sputtered or ALD film isn't made so, and its structure may differ.", "known_errors": "At 14 sites of seven such defects in two compositions, r²SCAN's search was repeated with about twice the starts and paths. Two, of F and Cl in an O's place, found lower starts and hadn't ended. Of the others' 14 lowest barriers, eight stayed within 0.05 eV, and six fell, by 3 to 23%, so a lower hop is often missed. Converged again in cells four times as large, in r²SCAN at the lower cutoff, 13 barriers moved by 0.06 eV (root mean square; 4% of their mean), and one of them by about 20%. Another, which moves 26 atoms, didn't converge there. At the same structures, 94 r²SCAN barriers, none of them O₂'s, differed in VASP by 0.05 eV (root mean square; 4% of their mean), and the oxide ion's by 9%. Against the RPA at the same structures, 131 barriers of F, Cl, N₂ and the oxide ion differed by 8% in r²SCAN, 4% in HSE06, 5% in DD-PBE0 and 14% in HISS (root mean squares, over their mean of 1.3 eV). These defects' prefactors weren't tested, and nor was the harmonic approximation.", "lab_check": "We know of no measured barrier or rate that is surely this defect's, so these values are unchecked.", "cell": {"atoms": "In28 Ga28 Zn14 O98", "side_Å": 12.85, "film's_density_g/cm³": 5.88}, "site": "cell 7, site 131, an O that was chosen beside its cell's widest void", "charges": [{"charge": "0", "start": {"it_is": "an N₂ molecule", "bonds": ["N–N at 1.095 Å"], "its_anions": [{"atom": "N", "its_metals_(and_how_many_O_each_has)": "Zn at 2.25 Å (4 O)", "Bader_charge_e": -0.07}, {"atom": "N", "its_metals_(and_how_many_O_each_has)": "none", "Bader_charge_e": 0.01}]}, "search": "12 relaxations at neighbouring places, 14 NEBs and 10 saddles, some of which may be the same", "hops": [{"hop": "from an N₂ molecule to N₂O", "its_move_Å": 1.88, "saddles_on_the_way": 1, "film's_change": {"furthest_move": "N by 2.76 Å", "move_over_0.5_Å": "2 N, 2 O, 1 In and 1 Ga", "bonds_broken": "2 In–O and 3 Ga–O", "bonds_made": "1 In–O and 1 Ga–O"}, "saddle": {"its_unstable_mode_moves_most": "N", "bonds": ["O–N at 1.326 Å", "N–N at 1.227 Å"], "its_anions": [{"atom": "O", "its_metals_(and_how_many_O_each_has)": "In at 2.31 Å (5 O), Zn at 2.37 Å (5 O)", "Bader_charge_e": -0.71}, {"atom": "N", "its_metals_(and_how_many_O_each_has)": "Zn at 2.06 Å (3 O)", "Bader_charge_e": 0.0}, {"atom": "N", "its_metals_(and_how_many_O_each_has)": "In at 2.25 Å (5 O), In at 2.43 Å (5 O)", "Bader_charge_e": -0.55}], "atoms_within_3.5_Å_of_the_moving_N_xyz": "N 0.00 0.00 0.00; N -0.63 0.85 0.62; O -1.75 1.29 0.05; In -1.12 0.29 -1.93; In 0.94 -2.21 0.39; O 1.81 -1.33 -1.21; Zn -0.16 2.15 2.14; O 0.04 -1.97 2.31; O 2.69 -0.95 1.51; In 3.21 -0.01 -0.41; Ga -1.74 -1.61 2.34; O -0.20 2.56 -2.34; O -2.74 -2.00 0.82", "imaginary_wavenumber_cm⁻¹": 86}, "end": {"it_is": "N₂O", "bonds": ["O–N at 1.295 Å", "N–N at 1.248 Å"], "its_anions": [{"atom": "O", "its_metals_(and_how_many_O_each_has)": "In at 2.26 Å (4 O)", "Bader_charge_e": -0.64}, {"atom": "N", "its_metals_(and_how_many_O_each_has)": "Zn at 2.06 Å (3 O), In at 2.64 Å (4 O)", "Bader_charge_e": 0.05}, {"atom": "N", "its_metals_(and_how_many_O_each_has)": "Ga at 2.12 Å (4 O), In at 2.26 Å (4 O)", "Bader_charge_e": -0.66}]}, "end_over_the_start_eV": {"r²SCAN": 1.72, "HSE06": 1.56, "DD-PBE0": 1.57, "HISS": 1.57, "HSE06, relaxed": 1.55}, "barrier_eV": {"r²SCAN": 2.42, "HSE06": 2.25, "DD-PBE0": 2.23, "HISS": 2.12, "HSE06, relaxed": 2.25}, "barrier's_range_across_methods": {"eV": 0.3, "percent_of_their_mean": 13}, "zero-point_change_eV": 0.11, "rates": {"100 °C": {"prefactor_THz": 0.0052, "log10_of_the_rate_per_second": {"r²SCAN": -23.0, "HSE06": -20.7, "DD-PBE0": -20.4, "HISS": -18.9, "HSE06, relaxed": -20.7}, "range_in_decades": 4.1}, "250 °C": {"prefactor_THz": 0.008, "log10_of_the_rate_per_second": {"r²SCAN": -13.4, "HSE06": -11.8, "DD-PBE0": -11.6, "HISS": -10.5, "HSE06, relaxed": -11.8}, "range_in_decades": 2.9}, "400 °C": {"prefactor_THz": 0.0093, "log10_of_the_rate_per_second": {"r²SCAN": -8.2, "HSE06": -6.9, "DD-PBE0": -6.7, "HISS": -5.9, "HSE06, relaxed": -6.9}, "range_in_decades": 2.3}}}], "barriers_of_the_other_hops_that_were_found,_in_r²SCAN_at_the_lower_cutoff_eV": [3.33, 3.54]}], "note_on_the_runs": "A run of rough relaxations has up to four, with the time of all and the steps of the longest.", "run_times": ["rough r²SCAN relaxations of a search, in our DFT code, 3 runs (170 atoms): 884 to 2,438 s each on 4 vCPUs (AMD EPYC, Intel Xeon).", "rough r²SCAN bands, with their saddles and descents, in our DFT code, 14 runs (170 atoms): 134 to 5,383 s each on 4 vCPUs (AMD EPYC, AMD EPYC 9755, Intel Xeon).", "r²SCAN saddle search and single point, in our DFT code (170 atoms): 341 s on 8 vCPUs (AMD EPYC).", "single points in HSE06, DD-PBE0, HISS, with the search for lower states, in our DFT code, 2 runs (170 atoms): 41 to 82 s each on one H100.", "HSE06 saddle search and single point, in our DFT code (170 atoms): 42 s on one H100.", "r²SCAN relaxation and single point, in our DFT code (170 atoms): 300 s on 8 vCPUs (AMD EPYC).", "HSE06 relaxation and single point, in our DFT code (170 atoms): 25 s on one H100.", "the whole cell's rough r²SCAN force constants, by finite differences, in our DFT code, 2 runs (170 atoms): 204 to 234 s each on one H100."]}